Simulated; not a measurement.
{"material": "Pnma SrZrO₃(010) on Fm-3m SrS(100)", "family": "junctions of semiconductors and insulators", "design": {"substrate": "SrS", "film": "SrZrO3", "fit": 1}, "method": "One abrupt interface between two stoichiometric slabs in vacuum, at 0 K, with the film strained to the substrate. Indices are on the axes of each space group's standard setting. Each crystal was relaxed beforehand in r²SCAN+rVV10 in VASP. The learned potential PET-MAD ranked its faces and endings, and with D3 chose the arrangement, and but for magnetic metals and some other magnets set the film's thinning and inner displacements and each slab's far face, which DFT holds as they are. r²SCAN+rVV10 in our DFT code (PAW, 480 eV, dipole correction) relaxed up to 6 Å on each side of the interface, and the same atoms of each slab alone, for up to three pairs of endings. The values are those of the pair with the highest work of separation less the cost of its two cuts, which is the potential's less what the bare slabs gain in DFT. Band edges are those of the unstrained bulk crystals in HSE06, plus any spin–orbit shift from r²SCAN in VASP, lined up by the atoms' potentials in each slab's middle, and followed to the interface along any field there.", "check_against_measurements": {"summary": "The valence offsets were compared with published measurements on 103 pairs, whatever face was measured, and the conduction offsets on 40, many of them derived from measured gaps. They were 0.91 and 0.93 eV off (root mean square). Half of the valence offsets were within 0.38 eV, but 19 missed by over 1 eV, and the worst by 3.9 eV. Sorted afterwards, those with a face that is said to be made neutral by a partly filled plane, or with a warning of a field, did no better than predicting no change, and those with a gap of over 6 eV were about 1.2 eV off. The work and the dipole are unchecked. About a fifth of the library was added after this comparison: most of its magnets, ordered alloys and semimetals, every crystal of over 24 atoms, and those with Pr, Nd or a noble gas.", "properties": {"valence offset": {"bar": "missed, with a mean error in a change of 0.92 eV, against a bar of 0.35 and 1.76 for predicting no change", "least_change_taken_as_resolved": "0.95 eV"}, "conduction offset": {"bar": "missed, with a mean error in a change of 0.70 eV, against a bar of 0.35 and 1.42 for predicting no change", "least_change_taken_as_resolved": "0.95 eV"}}}, "known_limit": "Our DFT code often warns that a k-mesh, which is shifted off Γ, lacks the crystal's symmetry. For 107 bulk crystals with that warning, the HSE06 gaps were within 0.1 eV of VASP's. Its effect on the slabs is untested.", "warnings": ["Nothing tests how far the two crystals would react in time, or whether this interface could be grown. Other faces, endings or oxygen contents can give very different values."], "substrate": {"formula": "SrS", "space_group": "Fm-3m", "lattice_lengths_A": [6.025, 6.025, 6.025], "face": "(100)", "cells_in_the_ending": 1, "outer_planes_before_relaxing": "SrS, SrS at 3.0 Å", "on_the_relaxed_bare_face": "each element's outermost atom lies at a depth of 0.0 Å for S and 0.0 Å for Sr", "hse06_gap_eV": 3.42, "r2scan_rvv10_gap_without_spin_orbit_coupling_eV": 2.86, "spin_orbit_coupling_included": true, "bare_ionisation_energy_eV": 5.09, "bare_electron_affinity_eV": 1.68}, "film": {"formula": "SrZrO3", "space_group": "Pnma", "lattice_lengths_A": [5.826, 8.203, 5.782], "face": "(010)", "cells_in_the_ending": 1, "outer_planes_before_relaxing": "O₂, Zr₂ at 0.3 Å, O₂ at 0.6 Å, Sr₂O₂ at 2.4 Å", "on_the_relaxed_bare_face": "each element's outermost atom lies at a depth of 0.0 Å for O, 0.2 Å for Zr and 2.0 Å for Sr", "note": "The lattice lengths are the unstrained crystal's, and the bare levels the strained film's.", "hse06_gap_eV": 5.3, "r2scan_rvv10_gap_without_spin_orbit_coupling_eV": 4.28, "spin_orbit_coupling_included": true, "bare_ionisation_energy_eV": 6.73, "bare_electron_affinity_eV": 1.43}, "fit": "1 cell of SrZrO₃(010) on 2 of SrS(100), with [100] along [001], in 36.3 Å² and 74 atoms; the film is strained by +4.2% and +3.4% in the plane and −1.9% along its normal", "values": {"valence_offset_eV": -2.07, "conduction_offset_eV": -0.18, "work_of_separation_J_per_m2": 1.74, "shortest_distance_across_A": 2.59, "interface_dipole_eV": -0.43, "alignment": "staggered (type II), with the lower conduction edge in SrZrO₃ and the higher valence edge in SrS"}, "standard_errors": {}, "definitions": {"valence_offset_eV": "The film's valence edge less the substrate's.", "conduction_offset_eV": "The film's conduction edge less the substrate's.", "work_of_separation_J_per_m2": "The energy to part the interface into two relaxed slabs, with the film still strained.", "shortest_distance_across_A": "The shortest distance between an atom of the substrate and one of the film.", "interface_dipole_eV": "How far joining raises the film's levels against the substrate's, from where a common vacuum level puts them."}, "search": ["the learned potential PET-MAD, with D3's dispersion, relaxed 32 placings of 2 pairs of endings, and has a work of separation of 1.75 J/m² for this one", "SrS ends, before relaxing and in one cell of its face, in SrS, SrS at 3.0 Å", "SrZrO₃ ends, before relaxing and in one cell of its face, in O₂, Zr₂ at 0.3 Å, O₂ at 0.6 Å, Sr₂O₂ at 2.4 Å"], "other_endings": ["in the same DFT with SrZrO₃ ending in Sr₂O₂, O₂ at 1.7 Å, Zr₂ at 2.1 Å, O₂ at 2.4 Å, which ranks 0.32 J/m² behind: valence offset −1.86 eV, conduction offset +0.03 eV, dipole −1.29 eV and work of separation 1.42 J/m², with a bare ionisation energy of 5.66 eV for SrZrO₃ and O–Sr nearest across (its joined cell's furthest atom, of Sr, moved 0.50 Å)"], "bonding": "shortest distance across 2.59 Å (Zr–S, the film's atom first); contacts within 1.17 times their covalent radii and 0.7 Å of both atoms' shortest: Zr–S 5.5 per nm² at 2.59 Å, O–Sr 5.5 per nm² at 2.65–2.66 Å", "structure": {"cell_A": [[4.26, 4.26, 0.0], [-4.26, 4.26, 0.0], [0.0, 0.0, 50.4]], "symbols": "Sr S Sr S Sr S Sr S Sr S Sr S Sr S Sr S Sr S Sr S Sr S Sr S Sr Sr O O O O Zr Zr O O Sr Sr O O O O Zr Zr O O Sr Sr O O O O Zr Zr O O Sr Sr O O O O Zr Zr O O Sr Sr O O O O Zr Zr O O", "substrate_atoms": 24, "positions_from_the_learned_potential_A": [[-2.13, 6.39, 7.51], [0.0, 4.26, 7.46], [-4.26, 4.26, 10.45], [2.13, 2.13, 10.46], [2.13, 2.13, 13.47], [0.0, 0.0, 13.47], [0.0, 0.0, 16.48], [-2.13, 6.39, 16.48], [-2.12, 6.37, 19.45], [4.24, 4.27, 19.52], [4.2, 4.3, 22.71], [-2.05, 6.31, 22.35], [-2.13, 2.13, 7.51], [-4.26, 4.26, 7.46], [0.0, 4.26, 10.45], [-2.13, 2.13, 10.46], [-2.13, 2.13, 13.47], [0.0, 4.26, 13.47], [0.0, 4.26, 16.48], [2.13, 6.39, 16.48], [2.12, 6.4, 19.45], [0.01, 4.24, 19.52], [0.05, 4.2, 22.71], [-2.2, 2.21, 22.35], [0.36, 4.38, 42.74], [0.12, 0.36, 42.73], [2.33, 5.92, 42.94], [1.66, 2.33, 42.94], [0.03, 6.74, 41.29], [-1.78, 4.29, 41.29], [-2.04, 6.45, 41.01], [-2.07, 2.22, 41.01], [0.0, 1.85, 40.67], [1.86, 4.26, 40.67], [-0.08, 4.15, 38.92], [4.15, 4.18, 38.92], [-2.35, 2.59, 38.95], [-1.68, 6.16, 38.95], [1.92, 4.29, 37.27], [0.03, 1.91, 37.26], [-2.1, 2.16, 36.95], [2.16, 2.16, 36.95], [-1.85, 4.29, 36.64], [0.03, 6.67, 36.65], [0.14, 4.43, 34.94], [-4.08, 4.4, 34.94], [2.39, 6.0, 34.94], [1.75, 2.41, 34.94], [0.03, 6.67, 33.23], [-1.86, 4.29, 33.24], [-2.1, 6.42, 32.93], [-2.1, 2.16, 32.93], [0.03, 1.91, 32.63], [1.92, 4.29, 32.61], [-0.08, 4.15, 30.92], [4.14, 4.18, 30.92], [-2.33, 2.58, 30.92], [-1.69, 6.16, 30.92], [2.06, 4.3, 29.24], [0.04, 2.05, 29.23], [2.08, 6.36, 28.93], [-2.16, 6.34, 28.93], [-2.02, 4.3, 28.59], [0.04, 6.51, 28.61], [-0.11, 4.17, 26.86], [-0.09, 8.41, 26.86], [-1.7, 1.93, 26.91], [1.95, 2.57, 26.91], [0.06, 6.17, 25.15], [-2.34, 4.32, 25.15], [2.09, 2.14, 24.94], [2.15, 6.35, 24.94], [0.05, 2.51, 24.75], [2.51, 4.3, 24.74]], "relaxed_positions_A": [[-2.13, 6.39, 7.51], [0.0, 4.26, 7.46], [-4.26, 4.26, 10.45], [2.13, 2.13, 10.46], [2.13, 2.13, 13.47], [0.0, 0.0, 13.47], [0.0, 0.0, 16.48], [-2.13, 6.39, 16.48], [-2.12, 6.38, 19.45], [4.25, 4.28, 19.53], [4.2, 4.32, 22.71], [-2.04, 6.32, 22.35], [-2.13, 2.13, 7.51], [-4.26, 4.26, 7.46], [0.0, 4.26, 10.45], [-2.13, 2.13, 10.46], [-2.13, 2.13, 13.47], [0.0, 4.26, 13.47], [0.0, 4.26, 16.48], [2.13, 6.39, 16.48], [2.12, 6.4, 19.45], [0.02, 4.25, 19.53], [0.06, 4.2, 22.71], [-2.19, 2.22, 22.35], [0.36, 4.38, 42.73], [0.12, 0.36, 42.73], [2.33, 5.92, 42.94], [1.66, 2.33, 42.93], [0.03, 6.74, 41.29], [-1.78, 4.29, 41.29], [-2.04, 6.45, 41.01], [-2.07, 2.22, 41.01], [0.0, 1.85, 40.66], [1.86, 4.26, 40.66], [-0.08, 4.15, 38.91], [4.15, 4.18, 38.91], [-2.35, 2.59, 38.94], [-1.68, 6.16, 38.94], [1.92, 4.28, 37.27], [0.03, 1.91, 37.25], [-2.1, 2.16, 36.95], [2.16, 2.16, 36.95], [-1.85, 4.29, 36.63], [0.03, 6.66, 36.64], [0.13, 4.43, 34.94], [-4.08, 4.39, 34.94], [2.39, 5.99, 34.94], [1.75, 2.41, 34.94], [0.03, 6.67, 33.23], [-1.86, 4.29, 33.24], [-2.1, 6.42, 32.93], [-2.1, 2.16, 32.93], [0.03, 1.91, 32.62], [1.91, 4.28, 32.61], [-0.08, 4.14, 30.91], [4.14, 4.18, 30.92], [-2.33, 2.58, 30.91], [-1.69, 6.16, 30.91], [2.07, 4.29, 29.24], [0.03, 2.07, 29.23], [2.08, 6.35, 28.92], [-2.17, 6.34, 28.92], [-2.05, 4.29, 28.59], [0.03, 6.47, 28.61], [-0.11, 4.17, 26.86], [-0.09, 8.4, 26.86], [-1.7, 1.93, 26.91], [1.94, 2.56, 26.91], [0.06, 6.19, 25.15], [-2.33, 4.31, 25.15], [2.09, 2.14, 24.94], [2.14, 6.35, 24.94], [0.05, 2.49, 24.74], [2.49, 4.31, 24.74]], "largest_force_eV_per_A": 0.038}, "notes_on_the_results": {"warnings": ["In the slab of SrZrO₃, the elements' potentials have shifted from the bulk's by amounts that differ by 0.32 eV, and their mean places its edges."]}, "run_times": ["structure search with the learned potential PET-MAD and D3 (74 atoms): 209 s on 16 vCPUs (AMD EPYC).", "r²SCAN+rVV10 potentials and edges of a bulk crystal in our DFT code, 2 runs (2 to 20 atoms): 4 to 7 s each on 16 vCPUs (AMD EPYC).", "HSE06 band edges of a bulk crystal in our DFT code (2 atoms): 4 s on 16 vCPUs (AMD EPYC).", "HSE06 band edges of a bulk crystal in our DFT code (20 atoms): 8 s on 60 vCPUs (AMD EPYC).", "r²SCAN+rVV10 relaxation of a slab in our DFT code, 5 runs (24 to 74 atoms): 20 to 177 s each on 16 vCPUs (AMD EPYC).", "r²SCAN+rVV10 single point of a slab in our DFT code, 5 runs (24 to 74 atoms): 18 to 87 s each on 16 vCPUs (AMD EPYC, Intel Xeon)."]}